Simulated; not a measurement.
{"formula": "Ra3Si6O9N4", "space_group": "P3", "property": "band gap", "method": {"name": "HSE06, without phonons or spin–orbit coupling, but for the values that name the coupling", "program": "dft", "known_error": "In our tests on crystals other than halides to which it gave 4 to 6 eV, HSE06 missed 14 measured band gaps by 0.4 eV on average, nearly always too narrow, and 28 edges of absorption by as much, either way."}, "notes": ["HSE06's band edges were sought on its k-mesh, at points where the ground state's bands lie at or near their edges, and where its own levels pointed to a narrower gap. So a place that symmetry doesn't fix is usually taken from those bands, and is only rough.", "The change that spin–orbit coupling makes to the gap is from HSE06 made self-consistent with it.", "Coordinates of k are in the reciprocal axes of the conventional cell.", "The remaining notes are on the crystal's structure and ground state.", "Nearly all the compounds of Ra from which the hull is built are copies of like elements' compounds, so a missing competing phase is likelier than usual."], "values": {"band_gap_eV": 5.67, "gap_type": "indirect", "valence_top_at": "near k = (0.33, 0.33, 0.33)", "conduction_bottom_at": "Γ", "least_direct_gap_eV": 5.91, "least_direct_gap_at": "Γ", "band_gap_with_spin_orbit_eV": 5.65, "least_direct_gap_with_spin_orbit_eV": 5.85}, "structure": {"cell": {"a": 7.319, "c": 6.946}, "sites": [["Ra", "1a", 0, 0, 0], ["Ra", "1b", "1/3", "2/3", 0.127], ["Ra", "1c", "2/3", "1/3", 0.1969], ["Si", "3d", 0.0411, 0.789, 0.4914], ["Si", "3d", 0.453, 0.0765, 0.6964], ["O", "3d", 0.0143, 0.7272, 0.2681], ["O", "3d", 0.1178, 0.4079, 0.5536], ["O", "3d", 0.4001, 0.023, 0.9193], ["N", "1a", 0, 0, 0.5404], ["N", "3d", 0.4261, 0.2945, 0.6313]], "relaxed_in": "r²SCAN", "starting_structure": "a guess, made by putting other elements into another crystal's structure, with its cell estimated from like compounds, by learned potentials and a fit to DFT's volumes"}, "ground_state": {"method": "r²SCAN", "program": "dft", "energy_above_hull_meV_per_atom": 0, "band_gap_eV": 4.76, "band_gap_with_spin_orbit_eV": 4.76, "magnetic_order": "none"}, "run_times": {"this_property": ["HSE06 single point with band energies, 2 runs (22 atoms): 23 s (12 k-points, bands at 1 k-point) and 29 s (18 k-points, bands at 4 k-points) on 16 vCPUs.", "HSE06+SOC single point with band energies (22 atoms, 12 k-points, bands at 1 k-point): 6.2 min on 32 vCPUs (Intel Xeon).", "Together these used 3.6 vCPU-hours."]}}